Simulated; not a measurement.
{"property": "how strain changes a point defect's energies", "host": "monoclinic ZrO2", "formula": "ZrO2", "defect": "Ge on a site of Zr paired with Mg on a site of Zr", "symbol": "Ge_Zr–Mg_Zr", "method": "Plane-wave PAW DFT, in a supercell of 144 sites with one k-point away from Γ, Gaussian smearing of 0.01 eV and no symmetry, at 0 K and without vibrations, dispersion or spin–orbit coupling. Each charge starts from its own lowest site, structure and spin, which a search of many sites, rebonded shapes and random moves had found in r²SCAN and HSE06, without strain and with an older build. HSE06 relaxed the atoms to 0.005 eV/Å without strain, and to 0.01 at each strain of the series. DD-r²SCAN and r²SCAN each moved the atoms again, without strain. Each method has its own lattice and elastic constants, and its cutoff's middle is 510 eV in HSE06, 570 eV in DD-r²SCAN and 570 eV in r²SCAN. DD-r²SCAN is a dielectric-dependent global hybrid on r²SCAN, whose 20.6% of exact exchange is the inverse of r²SCAN's optical permittivity. Each relaxed cell was searched for lower electronic states. A strained one starts from the unstrained structure and magnetic order, so another form may come lower under strain. Dipoles come from the stress less the perfect supercell's, averaged over the defect's own symmetry. Charged formation energies have Kumagai and Oba's correction, with r²SCAN's static permittivity and its slope in the strain. Their dipoles take the band edge's own slope, in place of the program's estimated offset.", "known_error": "Against measurements, and as a share of their mean size, HSE06 missed the volumes of 12 dopants in Si, Ge, GaAs and diamond by 20% on average, the pressure shifts of 16 levels in Si, Ge, GaAs and InP by 19%, and the traceless dipoles of 6 defects in Si and diamond by 26%, with every clear sign right. Most of those levels' shifts are largely the band's own. No other host was checked, and so no oxide or nitride.", "definitions": "Strain and stress are positive in tension. The conventional cell's a lies along x and its b in the plane of x and y, and tensors are listed as xx, yy, zz, yz, xz and xy. The elastic dipole is minus the formation energy's slope in the strain, with the atoms' chemical potentials fixed. The relaxation volume is that energy's slope in the pressure, where 1 Å³ is 6.24 meV/GPa. It's the crystal's change of volume at a fixed number of sites. An atom's listed neighbours are only its nearest, and may leave out bonds that are over about a tenth longer. A charged defect's values depend on where its electrons go, and have the Fermi level tied to the valence band's top unless they name the conduction band. Where a strain splits either edge, dipoles and slopes take its mean, while the series takes the highest valence state and the lowest conduction one. Under biaxial strain the crystal is a film on the named plane with a free face, and under uniaxial stress a bar along the named direction with free sides, both by linear elasticity. The values hold only for the printed form and its copies under the host's symmetry. Any form on an unlike site or along an unlike bond wasn't strained, though it can lie close in energy and have slopes of the other sign.", "notes": ["At the charge -4: In the search this pair lay above its separated parts at every Fermi level, so it isn't bound, and would last only while they can't move.", "By the search it can also take the charge 0, at which it wasn't strained."], "host_crystal": {"space_group": "P2_1/c", "a_b_c_Å": {"HSE06": [5.15, 5.197, 5.323], "DD-r²SCAN": [5.135, 5.199, 5.305], "r²SCAN": [5.153, 5.225, 5.33]}, "β_in_HSE06_degrees": 99.6, "volume_per_atom_Å3": {"HSE06": 11.71, "DD-r²SCAN": 11.65, "r²SCAN": 11.8}, "bulk_modulus_GPa": {"HSE06": 203, "DD-r²SCAN": 185, "r²SCAN": 176}, "elastic_constants_in_HSE06_GPa": {"C11": 344, "C12": 177, "C13": 107, "C15": 45, "C22": 393, "C23": 170, "C25": -6, "C33": 293, "C35": 1, "C44": 87, "C46": -10, "C55": 92, "C66": 130}, "band_gap_eV": {"HSE06": 5.3, "DD-r²SCAN": 6.02, "r²SCAN": 4.15}, "gap_under_pressure_meV_per_GPa": {"HSE06": -3.6, "DD-r²SCAN": 1.9, "r²SCAN": 0.8}, "dipole_to_add_per_unit_charge_for_the_conduction_band_in_HSE06_eV": [0.1, 3.7, -3.5, 0.0, -2.1, 0.0]}, "states": [{"charge": -2, "net_spin_μB": 0, "structure_in_HSE06": {"point_group_within_0.1_Å": "1", "in_words": "One Ge has 5 O at 1.81 to 1.99 Å, and lies 0.21 Å from a site of Zr, which in the perfect crystal has 7 neighbours at a mean 2.15 Å. One Mg has 5 O at 2.08 to 2.28 Å and 1 O at 2.46 Å, and lies 0.27 Å from a site of Zr, which in the perfect crystal has 7 neighbours at a mean 2.15 Å. The host's other largest moves are O by 0.43 Å, O by 0.36 Å and O by 0.34 Å.", "nearest_atoms_Å": ["Ge 1.30 1.24 -0.30", "Mg -1.29 -1.24 0.31", "O 0.47 -0.10 0.59", "O -0.22 2.30 -0.49", "O 2.09 2.34 1.07", "O 0.68 0.57 -2.01", "O 2.86 0.20 -0.96", "O -0.68 -2.08 2.12", "O -0.29 -2.88 -0.52", "O -2.16 0.06 -1.16", "O -2.62 0.17 1.50", "O -3.12 -2.54 1.30", "O 2.78 -0.12 1.77"]}, "Bader_charges_and_volumes_in_HSE06": "Ge +2.54 e and 6.6 Å³; Mg +1.77 e and 5.1 Å³; the perfect host's O -1.36 e and 12.7 Å³; the perfect host's Zr +2.73 e and 9.8 Å³", "elastic_dipole_eV": {"HSE06": [1.3, -13.0, -3.2, -1.3, 2.1, -3.4], "DD-r²SCAN": [2.3, -15.9, -0.2, -1.2, 1.7, -3.6], "r²SCAN": [2.5, -14.7, -0.3, -1.1, 1.9, -3.5]}, "relaxation_volume_Å3": {"HSE06": -2.4, "DD-r²SCAN": 0.3, "r²SCAN": 0.1}, "relaxation_volume_with_the_Fermi_level_at_the_conduction_band_Å3": {"HSE06": -1.3, "DD-r²SCAN": -0.4, "r²SCAN": -0.1}, "slopes_of_the_formation_energy": {"meV_per_%_of_biaxial_strain": {"(0 0 1)": {"HSE06": 95, "DD-r²SCAN": 141, "r²SCAN": 127}}, "meV_per_%_of_strain_under_uniaxial_stress": {"[1 0 0]": {"HSE06": -58, "DD-r²SCAN": -83, "r²SCAN": -78}}}}, {"charge": -4, "net_spin_μB": 0, "structure_in_HSE06": {"point_group_within_0.1_Å": "1", "in_words": "One Mg has 6 O at 2.02 to 2.25 Å, and lies 0.16 Å from a site of Zr, which in the perfect crystal has 7 neighbours at a mean 2.15 Å. One Ge has 3 O at 1.89 to 2.03 Å, and lies 0.42 Å from a site of Zr, which in the perfect crystal has 7 neighbours at a mean 2.15 Å. The host's other largest moves are O by 0.31 Å.", "nearest_atoms_Å": ["Mg 1.22 1.32 -0.30", "Ge -1.21 -1.32 0.30", "O 0.38 -0.33 0.55", "O -0.38 -2.92 -0.51", "O -0.50 2.35 -0.51", "O -0.81 -2.08 2.14", "O 0.51 0.57 -2.17", "O 2.42 2.83 -1.40", "O 1.97 2.70 1.26", "O 2.90 0.12 -1.18"]}, "Bader_charges_and_volumes_in_HSE06": "Mg +1.77 e and 4.9 Å³; Ge +1.43 e and 13.4 Å³", "elastic_dipole_eV": {"HSE06": [27.0, 8.2, 5.4, 0.0, 2.3, -2.3], "DD-r²SCAN": [30.2, 7.0, 11.6, 0.0, 1.7, -2.4], "r²SCAN": [28.1, 6.2, 10.4, 0.0, 1.9, -2.2]}, "relaxation_volume_Å3": {"HSE06": 11.1, "DD-r²SCAN": 16.6, "r²SCAN": 15.8}, "relaxation_volume_with_the_Fermi_level_at_the_conduction_band_Å3": {"HSE06": 13.4, "DD-r²SCAN": 15.3, "r²SCAN": 15.3}, "slopes_of_the_formation_energy": {"meV_per_%_of_biaxial_strain": {"(0 0 1)": {"HSE06": -291, "DD-r²SCAN": -249, "r²SCAN": -232}}, "meV_per_%_of_strain_under_uniaxial_stress": {"[1 0 0]": {"HSE06": -219, "DD-r²SCAN": -259, "r²SCAN": -239}}}}], "levels": [{"transition": "(-2/-4)", "notes": ["These charges' lowest forms are different centres, on unlike sites, along unlike axes or with their parts exchanged. So this level and its shifts hold only if the defect can move from one to the other."], "above_the_valence_band_eV": {"HSE06": 4.12, "DD-r²SCAN": 4.6, "r²SCAN": 3.33}, "growth_of_its_distance_from_the_valence_band_meV_per_GPa": {"HSE06": 42, "DD-r²SCAN": 51, "r²SCAN": 49}, "growth_of_its_distance_from_the_conduction_band_meV_per_GPa": {"HSE06": -46, "DD-r²SCAN": -49, "r²SCAN": -48}}], "agreement_of_the_methods": "Each of the defect's volumes and slopes has 3 methods. Of the 10 that aren't close to zero, they differ on the sign of 1 (the volume of the charge -2), and their range is a median 25% of the largest size. They agree on the order of the charges' volumes.", "series_in_HSE06": {"hydrostatic_pressure": {"volume_change_%": [-1.5, 0.0, 1.5], "pressure_GPa": [2.91, 0.0, -3.05], "band_gap_eV": [5.294, 5.296, 5.311], "charge_-2": {"change_in_formation_energy_meV": [-27, 0, 45], "mean_distance_from_Ge_to_its_5_nearest_O_Å": [1.909, 1.905, 1.898], "mean_distance_from_Mg_to_its_5_nearest_O_Å": [2.129, 2.142, 2.158]}, "charge_-4": {"change_in_formation_energy_meV": [250, 0, -186], "mean_distance_from_Mg_to_its_6_nearest_O_Å": [2.136, 2.145, 2.157], "mean_distance_from_Ge_to_its_3_nearest_O_Å": [1.965, 1.963, 1.964]}, "(-2/-4)_between_different_centres_above_the_valence_band_eV": [4.256, 4.118, 4.002]}, "biaxial_strain_on_(0 0 1)": {"strain_%": [-2.0, -1.0, 0.0, 1.0, 2.0], "stress_GPa": [-8.19, -4.09, 0.0, 3.97, 7.74], "volume_change_per_unit_strain": 1.05, "band_gap_eV": [5.553, 5.396, 5.296, 5.226, 5.17], "rise_of_the_valence_top_beyond_its_mean_slope_meV": [-42, -12, 0, -10, -36], "charge_-2": {"change_in_formation_energy_meV": [-199, -96, 0, 81, 123], "mean_distance_from_Ge_to_its_5_nearest_O_Å": [1.893, 1.901, 1.905, 1.902, 1.899], "mean_distance_from_Mg_to_its_5_nearest_O_Å": [2.108, 2.124, 2.142, 2.164, 2.188]}, "charge_-4": {"change_in_formation_energy_meV": [647, 312, 0, -278, -534], "mean_distance_from_Mg_to_its_6_nearest_O_Å": [2.113, 2.129, 2.145, 2.162, 2.178], "mean_distance_from_Ge_to_its_3_nearest_O_Å": [1.954, 1.96, 1.963, 1.966, 1.966]}, "(-2/-4)_between_different_centres_above_the_valence_band_eV": [4.541, 4.322, 4.118, 3.939, 3.789]}, "uniaxial_stress_along_[1 0 0]": {"strain_%": [-1.0, 0.0, 1.0], "stress_GPa": [-2.3, 0.0, 2.43], "volume_change_per_unit_strain": 0.47, "band_gap_eV": [5.296, 5.296, 5.285], "charge_-2": {"change_in_formation_energy_meV": [62, 0, -56], "mean_distance_from_Ge_to_its_5_nearest_O_Å": [1.904, 1.905, 1.907], "mean_distance_from_Mg_to_its_5_nearest_O_Å": [2.139, 2.142, 2.146]}, "charge_-4": {"change_in_formation_energy_meV": [219, 0, -218], "mean_distance_from_Mg_to_its_6_nearest_O_Å": [2.145, 2.145, 2.147], "mean_distance_from_Ge_to_its_3_nearest_O_Å": [1.968, 1.963, 1.959]}, "(-2/-4)_between_different_centres_above_the_valence_band_eV": [4.196, 4.118, 4.037]}}, "run_times": ["HSE06 relaxation and search for lower states of the perfect supercell, in the DFT code (144 atoms): 37 s on one H200.", "HSE06 relaxation and search for lower states, in the DFT code, 2 runs (144 atoms): 37 to 41 s each on one H100.", "HSE06 relaxations and searches for lower states under strain of the perfect supercell, in the DFT code, 2 runs (144 atoms): 54 to 107 s each on one H100.", "HSE06 relaxations and searches for lower states under strain of the perfect supercell, in the DFT code (144 atoms): 51 s on one H200.", "HSE06 relaxations and searches for lower states under strain, in the DFT code, 2 runs (144 atoms): 215 to 232 s each on one H100.", "DD-r²SCAN relaxation and search for lower states of the perfect supercell, in the DFT code (144 atoms): 49 s on one H200.", "DD-r²SCAN relaxation and search for lower states, in the DFT code, 2 runs (144 atoms): 49 to 61 s each on one H100.", "r²SCAN relaxation and search for lower states of the perfect supercell, in the DFT code (144 atoms): 147 s on 8 vCPUs (AMD EPYC).", "r²SCAN relaxation and search for lower states, in the DFT code, 2 runs (144 atoms): 248 to 347 s each on 8 vCPUs (AMD EPYC 9755)."]}